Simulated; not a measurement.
{"formula": "YTiTaO6", "space_group": "P2_1/c", "property": "orbital make-up of the electronic states", "method": {"name": "r²SCAN, with Löwdin's projections of the states", "program": "our DFT code", "known_error": "In our tests on 61 crystals, our DFT code and VASP agreed within 0.05 eV on a centre and 1 point on a share nine times in ten, but another choice of orbitals often changes a share by 10 to 60% of itself, and typically moves a centre by 0.1 eV, or by 0.3 for an early metal's d and 0.7 for a metal's p."}, "notes": ["Our DFT code projects the states on free atoms' orbitals, made orthogonal by Löwdin's method, and our own script averages over energy, so counts and shares are approximate.", "A shell's centre is the mean energy of the middle 80% of its filled states, over all its element's atoms, and its marks are the means around their 10% and 90% points. Its count includes its share of the bonds, so a formally empty shell has one too.", "What a shell has below the lowest energy that is counted, as in the 2s bands of N, O and F, is left out, so its count can be short.", "Energies are from the valence-band top, and states are counted down to −12 eV. A shell may have gaps between its marks, so its centre is a mean and needn't be a level. Weight in a distant band can pull a mark far out, and the centre too.", "The shares of the highest filled and the lowest empty state are means over any states that are degenerate with them. Those within 0.3 eV can differ, since a flatter band nearby can outweigh that state.", "The rest of the states lies in shells that aren't named, such as most elements' outer s, or in no orbital, as between the atoms. Most metals' empty p shells aren't projected on, so their neighbours' counts and shares take in part of that weight.", "The d shell of Y is wide enough to take in part of the neighbours' states, so its weight in the filled states can be too high.", "These states are calculated without spin–orbit coupling, which would split Ta 5d.", "The remaining notes are on the crystal's structure and ground state.", "In a wide-gap oxide of Ti, V, Nb, Ta, Mo or W, the gap in r²SCAN is typically 0 to 15% below the measured edge of absorption, by our tests."], "structure": {"cell": {"a": 5.186, "b": 14.627, "c": 5.573, "beta": 90.4}, "sites": [["Y", "4e", 0.2463, 0.0002, 0.2328], ["Ti", "4e", 0.1831, 0.6646, 0.187], ["Ta", "4e", 0.3217, 0.1691, 0.6776], ["O", "4e", 0.034, 0.0926, 0.5598], ["O", "4e", 0.0838, 0.5871, 0.41], ["O", "4e", 0.1483, 0.2396, 0.3662], ["O", "4e", 0.3566, 0.7419, 0.861], ["O", "4e", 0.4159, 0.0852, 0.9089], ["O", "4e", 0.4656, 0.5932, 0.0661]], "relaxed_in": "r²SCAN", "starting_structure": "a guess, made by putting other elements into another crystal's structure, and relaxing or resizing it with learned potentials"}, "values": {"filled_shells": {"Y 4d": {"electrons_per_atom": 1.1, "centre_eV": -2.65, "lower_mark_eV": -4.2, "upper_mark_eV": -0.9}, "Ti 3d": {"electrons_per_atom": 1.9, "centre_eV": -2.74, "lower_mark_eV": -4.4, "upper_mark_eV": -1.0}, "Ta 5d": {"electrons_per_atom": 2.3, "centre_eV": -3.58, "lower_mark_eV": -4.6, "upper_mark_eV": -1.5}, "O 2p": {"electrons_per_atom": 4.9, "centre_eV": -2.1, "lower_mark_eV": -4.2, "upper_mark_eV": -0.5}}, "shares_within_0.3_eV_of_the_valence_band_top_percent": {"O 2p": 95, "Ti 3d": 1, "Y 4d": 1, "Ta 5d": 1, "the rest": 2}, "shares_within_0.3_eV_of_the_conduction_band_bottom_percent": {"Ti 3d": 75, "Ta 5d": 11, "O 2p": 10, "Y 4d": 2, "the rest": 3}, "shares_of_the_highest_filled_state_percent": {"O 2p": 97, "Ti 3d": 1, "Y 4d": 1, "the rest": 1}, "shares_of_the_lowest_empty_state_percent": {"Ti 3d": 72, "Ta 5d": 16, "O 2p": 9, "Y 4d": 1, "the rest": 2}}, "ground_state": {"method": "r²SCAN", "program": "our DFT code", "energy_above_hull_meV_per_atom": 0, "magnetic_order": "none"}, "run_times": {"this_property": ["Our DFT code, r²SCAN single point with density of states (36 atoms, 75 k-points, 440-point k-mesh for the density of states): 1.9 min on 16 vCPUs (AMD EPYC)."]}}